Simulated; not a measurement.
{"material": "P4/mmm SrNb₄O₆(001) on Pm-3m RbCaF₃(100)", "family": "metals on semiconductors and insulators", "design": {"substrate": "RbCaF3", "film": "SrNb4O6", "fit": 1}, "method": "One abrupt interface between two stoichiometric slabs in vacuum, at 0 K, with the film strained to the substrate. Indices are on the axes of each space group's standard setting. Each crystal was relaxed beforehand in r²SCAN+rVV10 in VASP. The learned potential PET-MAD ranked its faces and endings, and with D3 chose the arrangement, and but for magnetic metals and some other magnets set the film's thinning and inner displacements and each slab's far face, which DFT holds as they are. r²SCAN+rVV10 in our DFT code (PAW, 480 eV, dipole correction) relaxed up to 6 Å on each side of the interface, and the same atoms of each slab alone, for up to three pairs of endings. The values are those of the pair with the highest work of separation less the cost of its two cuts, which is the potential's less what the bare slabs gain in DFT. Band edges are those of the unstrained bulk crystals in HSE06, plus any spin–orbit shift from r²SCAN in VASP, lined up by the atoms' potentials in each slab's middle, and followed to the interface along any field there.", "check_against_measurements": {"summary": "The barriers were compared with published measurements on 249 pairs, whatever face was measured and with a pair's two barriers related by its measured gap, and were 0.45 eV off for electrons and 0.53 for holes (root mean square), with the largest misses on wide gaps. Their differences between two substrates under one metal beat predicting none, though for electrons only narrowly without the gaps of over 5 eV, but those between two metals on one substrate didn't: they were 0.44 eV off against 0.38, though 70% of those measured at 0.2 eV or more had the right sign. The works were compared with those of 62 pairs, mostly from liquid drops on ceramics or glass and then raised by 28% (the median by which the solid metals' calculated surface energies exceed their liquids' measured surface tensions), and were 0.76 J/m² too high on average, most of all on nitrides, SiC and diamond, and their differences were worse than predicting none (1.04 against 0.54 J/m²). The dipole is unchecked. Where two metals' barriers were calculated to differ by 0.65 eV or more, the measured difference was typically a third of that, so a ranking of metals is the calculation's, and may not hold in real contacts. The 25 electron barriers that were calculated at 0.6 eV or less, with 1.5 eV or more for holes, were 0.5 eV too low on average. About a fifth of the library was added after this comparison: most of its magnets, ordered alloys and semimetals, every crystal of over 24 atoms, and those with Pr, Nd or a noble gas. Eleven electron barriers with those metals, seven of them Cr's, were then 0.77 eV off, or 0.43 without Cr on BN, which was 2.2 eV too low. Three more were stopped unfinished.", "properties": {"electron barrier": {"bar": "missed, with an error in a change of substrate of 0.63 eV, against a bar of 0.40 and 1.31 for predicting no change", "least_change_taken_as_resolved": "0.65 eV"}, "hole barrier": {"bar": "missed, with an error in a change of substrate of 0.80 eV, against a bar of 0.40 and 1.71 for predicting no change", "least_change_taken_as_resolved": "0.8 eV"}}, "failed": {"a barrier's change between two metals on one substrate": "an error of 0.44 eV, against a bar of 0.40 and 0.38 for predicting no change", "work of separation": "an error in a change of 1.04 J/m², against a bar of 0.45 and 0.54 for predicting no change"}}, "known_limit": "Against measurements of liquid metals on crystals with a gap, this method's works of separation did worse than predicting no change. They are those of ideal, clean faces, and can be many times the measured ones, above all on diamond, SiC and nitrides.", "warnings": ["Nothing tests how far the two crystals would react in time, or whether this interface could be grown. Other faces, endings or oxygen contents can give very different values."], "substrate": {"formula": "RbCaF3", "space_group": "Pm-3m", "lattice_lengths_A": [4.438, 4.438, 4.438], "face": "(100)", "cells_in_the_ending": 1, "outer_planes_before_relaxing": "CaF₂, RbF at 2.2 Å", "on_the_relaxed_bare_face": "each element's outermost atom lies at a depth of 0.0 Å for F, 0.0 Å for Ca and 2.1 Å for Rb", "hse06_gap_eV": 8.72, "r2scan_rvv10_gap_without_spin_orbit_coupling_eV": 7.38, "spin_orbit_coupling_included": true, "bare_ionisation_energy_eV": 8.12, "bare_electron_affinity_eV": -0.59}, "film": {"formula": "SrNb4O6", "space_group": "P4/mmm", "lattice_lengths_A": [4.162, 4.162, 16.19], "face": "(001)", "cells_in_the_ending": 1, "outer_planes_before_relaxing": "SrO, NbO₂ at 2.0 Å", "on_the_relaxed_bare_face": "each element's outermost atom lies at a depth of 0.0 Å for O, 0.1 Å for Sr and 2.0 Å for Nb", "note": "The lattice lengths are the unstrained crystal's, and the bare levels the strained film's.", "bare_work_function_eV": 2.33}, "fit": "5 cells of SrNb₄O₆(001) on 4 of RbCaF₃(100), with [2-10] along [010], in 78.8 Å² and 210 atoms; the film is strained by −4.6% and −4.6% in the plane and +2.8% along its normal", "values": {"electron_barrier_eV": 0.76, "hole_barrier_eV": 7.96, "work_of_separation_J_per_m2": 0.9, "shortest_distance_across_A": 2.3, "interface_dipole_eV": 2.16}, "standard_errors": {}, "definitions": {"electron_barrier_eV": "The substrate's conduction edge less the Fermi level.", "hole_barrier_eV": "The Fermi level less the substrate's valence edge.", "work_of_separation_J_per_m2": "The energy to part the interface into two relaxed slabs, with the film still strained.", "shortest_distance_across_A": "The shortest distance between an atom of the substrate and one of the film.", "interface_dipole_eV": "How far joining raises the film's levels against the substrate's, from where a common vacuum level puts them."}, "search": ["the learned potential PET-MAD, with D3's dispersion, relaxed 32 placings of 4 pairs of endings, and has a work of separation of 1.33 J/m² for this one", "RbCaF₃ ends, before relaxing and in one cell of its face, in CaF₂, RbF at 2.2 Å", "SrNb₄O₆ ends, before relaxing and in one cell of its face, in SrO, NbO₂ at 2.0 Å"], "other_endings": ["in the same DFT with SrNb₄O₆ ending in NbO₂, Nb₂O at 2.2 Å, which ranks 0.09 J/m² behind: electron barrier 2.24 eV, hole barrier 6.48 eV, dipole +1.26 eV and work of separation 0.80 J/m², with a bare work function of 2.90 eV for SrNb₄O₆ and Nb–F nearest across (its joined cell's furthest atom, of F, moved 0.64 Å)", "in the same DFT with RbCaF₃ ending in RbF, CaF₂ at 2.2 Å, which ranks 0.42 J/m² behind: electron barrier 0.22 eV, hole barrier 8.50 eV, dipole +2.43 eV and work of separation 0.48 J/m², with a bare ionisation energy of 8.40 eV for RbCaF₃ and Sr–F nearest across (its joined cell's furthest atom, of F, moved 0.59 Å; less sure, for charge in r²SCAN's own bands)"], "bonding": "shortest distance across 2.30 Å (O–Ca, the film's atom first); contacts within 1.17 times their covalent radii and 0.7 Å of both atoms' shortest: O–Ca 5.1 per nm² at 2.30–2.31 Å, Sr–F 7.6 per nm² at 2.49–2.61 Å", "structure": {"cell_A": [[8.875, 0.0, 0.0], [0.0, 8.875, 0.0], [0.0, 0.0, 50.4]], "symbols": "Rb F Ca F F Rb F Ca F F Rb F Ca F F Rb F Ca F F Rb F Ca F F Rb F Ca F F Rb F Ca F F Rb F Ca F F Rb F Ca F F Rb F Ca F F Rb F Ca F F Rb F Ca F F Rb F Ca F F Rb F Ca F F Rb F Ca F F Rb F Ca F F Rb F Ca F F Rb F Ca F F Rb F Ca F F Rb F Ca F F O O Nb Nb Nb O Nb O O O Nb Nb Nb O O Sr O Nb O O O Sr O O Nb Nb Nb O Nb O O O Nb Nb Nb O O Sr O Nb O O O Sr O O Nb Nb Nb O Nb O O O Nb Nb Nb O O Sr O Nb O O O Sr O O Nb Nb Nb O Nb O O O Nb Nb Nb O O Sr O Nb O O O Sr O O Nb Nb Nb O Nb O O O Nb Nb Nb O O Sr O Nb O O O Sr", "substrate_atoms": 100, "positions_from_the_learned_potential_A": [[8.87, 8.87, 6.94], [2.22, 2.22, 6.72], [2.21, 2.22, 8.92], [8.87, 2.21, 8.95], [2.21, 8.88, 8.96], [8.87, 8.87, 11.18], [2.22, 2.22, 11.15], [2.22, 2.22, 13.37], [0.0, 2.22, 13.37], [2.22, 0.0, 13.37], [0.0, 0.0, 15.59], [2.22, 2.22, 15.59], [2.22, 2.22, 17.8], [0.0, 2.22, 17.8], [2.22, 0.0, 17.8], [0.0, 0.0, 20.02], [2.22, 2.22, 20.02], [2.22, 2.22, 22.24], [0.0, 2.22, 22.24], [2.22, 0.0, 22.24], [8.87, 8.87, 24.08], [2.44, 2.47, 24.51], [2.57, 2.71, 26.7], [0.33, 2.82, 26.72], [1.95, 0.45, 26.83], [8.87, 4.44, 6.94], [2.22, 6.66, 6.72], [2.21, 6.65, 8.92], [8.87, 6.65, 8.95], [2.21, 4.44, 8.96], [8.87, 4.43, 11.18], [2.22, 6.66, 11.15], [2.22, 6.66, 13.37], [0.0, 6.66, 13.37], [2.22, 4.44, 13.37], [0.0, 4.44, 15.59], [2.22, 6.66, 15.59], [2.22, 6.66, 17.8], [0.0, 6.66, 17.8], [2.22, 4.44, 17.8], [0.0, 4.44, 20.02], [2.22, 6.66, 20.02], [2.22, 6.66, 22.24], [0.0, 6.66, 22.24], [2.22, 4.44, 22.24], [0.01, 4.44, 24.28], [1.97, 6.84, 24.51], [1.71, 7.05, 26.69], [8.54, 6.07, 26.71], [2.13, 4.92, 27.13], [4.44, 8.87, 6.94], [6.65, 2.22, 6.72], [6.65, 2.22, 8.92], [4.43, 2.21, 8.95], [6.65, 8.88, 8.96], [4.43, 8.87, 11.18], [6.66, 2.22, 11.15], [6.66, 2.22, 13.37], [4.44, 2.22, 13.37], [6.66, 0.0, 13.37], [4.44, 0.0, 15.59], [6.66, 2.22, 15.59], [6.66, 2.22, 17.8], [4.44, 2.22, 17.8], [6.66, 0.0, 17.8], [4.44, 0.0, 20.02], [6.66, 2.22, 20.02], [6.66, 2.22, 22.24], [4.44, 2.22, 22.24], [6.66, 0.0, 22.24], [4.45, 0.0, 24.4], [6.89, 2.02, 24.51], [7.17, 1.83, 26.69], [4.79, 2.12, 26.78], [6.91, 8.44, 26.83], [4.44, 4.44, 6.94], [6.65, 6.66, 6.72], [6.65, 6.65, 8.92], [4.43, 6.65, 8.95], [6.65, 4.44, 8.96], [4.43, 4.43, 11.18], [6.66, 6.66, 11.15], [6.66, 6.66, 13.37], [4.44, 6.66, 13.37], [6.66, 4.44, 13.37], [4.44, 4.44, 15.59], [6.66, 6.66, 15.59], [6.66, 6.66, 17.8], [4.44, 6.66, 17.8], [6.66, 4.44, 17.8], [4.44, 4.44, 20.02], [6.66, 6.66, 20.02], [6.66, 6.66, 22.24], [4.44, 6.66, 22.24], [6.66, 4.44, 22.24], [4.43, 4.44, 24.08], [6.42, 6.42, 24.51], [6.3, 6.18, 26.69], [4.08, 6.78, 26.78], [6.74, 3.97, 27.11], [0.89, 2.67, 43.68], [7.1, 3.56, 43.68], [7.99, 1.78, 43.56], [0.89, 2.67, 41.59], [7.11, 3.55, 41.59], [0.0, 4.44, 41.31], [7.99, 1.78, 39.34], [0.89, 2.67, 39.34], [7.1, 3.56, 39.34], [0.0, 4.44, 37.27], [0.89, 2.67, 37.16], [7.1, 3.55, 37.16], [7.99, 1.78, 35.15], [0.89, 2.67, 34.99], [7.1, 3.55, 34.99], [0.0, 4.44, 33.15], [8.0, 1.87, 32.96], [7.98, 1.82, 30.98], [0.87, 2.67, 30.92], [7.1, 3.6, 30.8], [7.75, 1.65, 28.96], [8.87, 4.46, 28.65], [2.66, 8.0, 43.68], [0.0, 0.01, 43.68], [0.89, 7.11, 43.56], [2.67, 7.99, 41.59], [0.0, 8.87, 41.59], [1.78, 0.89, 41.31], [0.89, 7.1, 39.34], [2.66, 7.99, 39.34], [0.0, 0.0, 39.34], [1.78, 0.89, 37.27], [2.66, 7.99, 37.16], [0.0, 0.0, 37.16], [0.89, 7.1, 35.15], [2.66, 7.99, 34.99], [0.0, 0.0, 34.99], [1.77, 0.9, 33.15], [0.87, 7.01, 32.96], [0.9, 7.07, 30.98], [2.67, 7.96, 31.15], [0.0, 0.01, 31.02], [1.12, 7.23, 28.96], [1.81, 0.77, 29.27], [6.21, 0.9, 43.68], [3.55, 1.78, 43.68], [4.44, 0.01, 43.56], [6.22, 0.89, 41.59], [3.56, 1.77, 41.59], [5.33, 2.67, 41.31], [4.44, 0.0, 39.34], [6.21, 0.89, 39.34], [3.55, 1.78, 39.34], [5.33, 2.67, 37.27], [6.21, 0.89, 37.16], [3.55, 1.78, 37.16], [4.44, 0.0, 35.15], [6.21, 0.89, 34.99], [3.55, 1.78, 34.99], [5.33, 2.67, 33.16], [4.44, 8.87, 33.09], [4.44, 0.01, 31.14], [6.2, 0.93, 31.15], [3.54, 1.77, 31.23], [4.43, 0.01, 29.2], [5.23, 2.57, 29.18], [7.99, 6.22, 43.68], [5.33, 7.11, 43.68], [6.22, 5.33, 43.56], [7.99, 6.22, 41.59], [5.33, 7.1, 41.59], [7.1, 7.99, 41.31], [6.21, 5.33, 39.34], [7.99, 6.22, 39.34], [5.33, 7.11, 39.34], [7.1, 7.99, 37.27], [7.99, 6.22, 37.16], [5.33, 7.1, 37.16], [6.21, 5.33, 35.15], [7.99, 6.22, 34.99], [5.33, 7.1, 34.99], [7.1, 7.99, 33.15], [6.25, 5.24, 32.94], [6.23, 5.35, 30.96], [8.0, 6.22, 30.92], [5.34, 7.12, 31.21], [6.12, 5.8, 28.98], [7.06, 8.12, 29.27], [4.44, 4.45, 43.68], [1.78, 5.33, 43.68], [2.67, 3.56, 43.56], [4.44, 4.44, 41.59], [1.78, 5.32, 41.59], [3.55, 6.22, 41.31], [2.66, 3.55, 39.34], [4.44, 4.44, 39.34], [1.78, 5.33, 39.34], [3.55, 6.22, 37.27], [4.44, 4.44, 37.16], [1.78, 5.33, 37.16], [2.66, 3.55, 35.15], [4.44, 4.44, 34.99], [1.78, 5.33, 34.99], [3.55, 6.21, 33.16], [2.62, 3.66, 32.94], [2.65, 3.54, 30.96], [4.44, 4.44, 30.85], [1.78, 5.29, 30.79], [2.76, 3.08, 28.99], [3.65, 6.3, 29.18]], "relaxed_positions_A": [[8.87, 8.87, 6.94], [2.22, 2.22, 6.72], [2.21, 2.22, 8.92], [8.87, 2.21, 8.95], [2.21, 8.88, 8.96], [8.87, 8.87, 11.18], [2.22, 2.22, 11.15], [2.22, 2.22, 13.37], [0.0, 2.22, 13.37], [2.22, 0.0, 13.37], [0.0, 0.0, 15.59], [2.22, 2.22, 15.59], [2.22, 2.22, 17.8], [0.0, 2.22, 17.8], [2.22, 0.0, 17.8], [0.0, 0.0, 20.02], [2.22, 2.22, 20.02], [2.22, 2.22, 22.24], [0.0, 2.22, 22.24], [2.22, 0.0, 22.24], [8.87, 8.87, 24.21], [2.4, 2.31, 24.46], [2.52, 2.67, 26.67], [0.27, 2.88, 26.79], [1.92, 0.39, 26.76], [8.87, 4.44, 6.94], [2.22, 6.66, 6.72], [2.21, 6.65, 8.92], [8.87, 6.65, 8.95], [2.21, 4.44, 8.96], [8.87, 4.43, 11.18], [2.22, 6.66, 11.15], [2.22, 6.66, 13.37], [0.0, 6.66, 13.37], [2.22, 4.44, 13.37], [0.0, 4.44, 15.59], [2.22, 6.66, 15.59], [2.22, 6.66, 17.8], [0.0, 6.66, 17.8], [2.22, 4.44, 17.8], [0.0, 4.44, 20.02], [2.22, 6.66, 20.02], [2.22, 6.66, 22.24], [0.0, 6.66, 22.24], [2.22, 4.44, 22.24], [0.0, 4.44, 24.44], [2.0, 6.99, 24.45], [1.78, 6.95, 26.66], [8.6, 6.0, 26.79], [2.33, 4.81, 26.27], [4.44, 8.87, 6.94], [6.65, 2.22, 6.72], [6.65, 2.22, 8.92], [4.43, 2.21, 8.95], [6.65, 8.88, 8.96], [4.43, 8.87, 11.18], [6.66, 2.22, 11.15], [6.66, 2.22, 13.37], [4.44, 2.22, 13.37], [6.66, 0.0, 13.37], [4.44, 0.0, 15.59], [6.66, 2.22, 15.59], [6.66, 2.22, 17.8], [4.44, 2.22, 17.8], [6.66, 0.0, 17.8], [4.44, 0.0, 20.02], [6.66, 2.22, 20.02], [6.66, 2.22, 22.24], [4.44, 2.22, 22.24], [6.66, 0.0, 22.24], [4.44, 0.0, 24.68], [6.88, 1.88, 24.45], [7.1, 1.94, 26.66], [4.75, 2.1, 26.8], [6.96, 8.49, 26.76], [4.44, 4.44, 6.94], [6.65, 6.66, 6.72], [6.65, 6.65, 8.92], [4.43, 6.65, 8.95], [6.65, 4.44, 8.96], [4.43, 4.43, 11.18], [6.66, 6.66, 11.15], [6.66, 6.66, 13.37], [4.44, 6.66, 13.37], [6.66, 4.44, 13.37], [4.44, 4.44, 15.59], [6.66, 6.66, 15.59], [6.66, 6.66, 17.8], [4.44, 6.66, 17.8], [6.66, 4.44, 17.8], [4.44, 4.44, 20.02], [6.66, 6.66, 20.02], [6.66, 6.66, 22.24], [4.44, 6.66, 22.24], [6.66, 4.44, 22.24], [4.44, 4.44, 24.31], [6.48, 6.58, 24.46], [6.36, 6.21, 26.66], [4.13, 6.79, 26.8], [6.55, 4.08, 26.24], [0.89, 2.67, 43.66], [7.1, 3.56, 43.66], [7.99, 1.78, 43.54], [0.89, 2.67, 41.57], [7.11, 3.55, 41.57], [0.0, 4.44, 41.28], [7.99, 1.78, 39.32], [0.89, 2.67, 39.32], [7.1, 3.55, 39.32], [0.0, 4.44, 37.24], [0.89, 2.67, 37.14], [7.1, 3.55, 37.14], [7.99, 1.78, 35.13], [0.89, 2.67, 34.97], [7.1, 3.55, 34.97], [0.0, 4.44, 33.12], [8.03, 1.82, 32.94], [7.98, 1.8, 30.94], [0.86, 2.66, 30.83], [7.11, 3.58, 30.86], [7.6, 1.75, 28.9], [8.88, 4.44, 28.87], [2.66, 8.0, 43.66], [0.0, 0.01, 43.66], [0.89, 7.11, 43.54], [2.67, 7.99, 41.57], [0.01, 8.87, 41.57], [1.78, 0.89, 41.28], [0.89, 7.1, 39.32], [2.66, 7.99, 39.32], [0.0, 0.0, 39.32], [1.78, 0.89, 37.24], [2.66, 7.99, 37.14], [0.0, 0.0, 37.14], [0.89, 7.1, 35.13], [2.66, 7.99, 34.97], [0.0, 0.0, 34.97], [1.77, 0.9, 33.13], [0.84, 7.06, 32.94], [0.9, 7.08, 30.94], [2.68, 7.97, 31.13], [0.0, 0.0, 30.87], [1.28, 7.13, 28.9], [1.86, 0.75, 29.23], [6.21, 0.9, 43.66], [3.55, 1.78, 43.66], [4.44, 0.01, 43.54], [6.22, 0.89, 41.57], [3.56, 1.77, 41.57], [5.33, 2.67, 41.28], [4.44, 0.0, 39.32], [6.21, 0.89, 39.32], [3.55, 1.78, 39.32], [5.33, 2.67, 37.24], [6.21, 0.89, 37.14], [3.55, 1.78, 37.14], [4.44, 0.0, 35.13], [6.21, 0.89, 34.97], [3.55, 1.78, 34.97], [5.33, 2.68, 33.13], [4.44, 8.88, 33.05], [4.44, 0.0, 31.1], [6.2, 0.91, 31.13], [3.53, 1.77, 31.11], [4.44, 0.0, 29.14], [5.17, 2.58, 29.22], [7.99, 6.22, 43.66], [5.33, 7.11, 43.66], [6.22, 5.33, 43.54], [7.99, 6.22, 41.57], [5.33, 7.1, 41.57], [7.1, 7.99, 41.28], [6.21, 5.33, 39.32], [7.99, 6.22, 39.32], [5.33, 7.1, 39.32], [7.1, 7.99, 37.24], [7.99, 6.22, 37.14], [5.33, 7.1, 37.14], [6.21, 5.33, 35.13], [7.99, 6.22, 34.97], [5.33, 7.1, 34.97], [7.11, 7.99, 33.13], [6.27, 5.3, 32.94], [6.24, 5.34, 30.94], [8.02, 6.22, 30.83], [5.35, 7.11, 31.1], [6.19, 5.63, 28.89], [7.02, 8.14, 29.22], [4.44, 4.45, 43.66], [1.78, 5.33, 43.66], [2.67, 3.56, 43.54], [4.44, 4.44, 41.57], [1.78, 5.32, 41.57], [3.55, 6.22, 41.28], [2.66, 3.55, 39.32], [4.44, 4.44, 39.32], [1.78, 5.33, 39.32], [3.55, 6.22, 37.24], [4.44, 4.44, 37.14], [1.78, 5.33, 37.14], [2.66, 3.55, 35.13], [4.44, 4.44, 34.97], [1.78, 5.33, 34.97], [3.55, 6.21, 33.13], [2.61, 3.58, 32.94], [2.64, 3.55, 30.94], [4.44, 4.44, 30.9], [1.77, 5.3, 30.86], [2.69, 3.25, 28.89], [3.71, 6.3, 29.22]], "largest_force_eV_per_A": 0.03}, "run_times": ["structure search with the learned potential PET-MAD and D3 (210 atoms): 490 s on 16 vCPUs (AMD EPYC).", "r²SCAN+rVV10 potentials and edges of a bulk crystal in our DFT code (5 atoms): 3 s on 16 vCPUs (AMD EPYC).", "HSE06 band edges of a bulk crystal in our DFT code (5 atoms): 7 s on 16 vCPUs (Intel Xeon).", "r²SCAN+rVV10 relaxation of a slab in our DFT code (210 atoms): 7,362 s on 16 vCPUs (Intel Xeon).", "r²SCAN+rVV10 relaxation of a slab in our DFT code, 3 runs (100 to 210 atoms): 82 to 474 s each on 16 vCPUs (Intel Xeon).", "r²SCAN+rVV10 single point of a slab in our DFT code (210 atoms): 398 s on 60 vCPUs (Intel Xeon).", "r²SCAN+rVV10 single point of a slab in our DFT code, 2 runs (100 atoms): 159 to 160 s each on 16 vCPUs (Intel Xeon).", "r²SCAN+rVV10 relaxation of a slab in our DFT code, 6 runs (110 to 210 atoms): 489 to 6,080 s each on 16 vCPUs (AMD EPYC, Intel Xeon).", "r²SCAN+rVV10 single point of a slab in our DFT code, 2 runs (110 atoms): 454 to 533 s each on 16 vCPUs (Intel Xeon).", "r²SCAN+rVV10 single point of a slab in our DFT code, 2 runs (210 atoms): 852 to 2,068 s each on 60 vCPUs (Intel Xeon)."]}